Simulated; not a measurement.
{"formula": "KGeH", "space_group": "P2_1/m", "property": "band gap", "method": {"name": "HSE06, without phonons or spin–orbit coupling, but for the values that name the coupling", "program": "dft", "known_error": "In our tests on 150 semiconductors to which it gave 1 to 4 eV, HSE06 missed the measured gap by 0.3 eV on average, and was up to about 1 eV too narrow in ionic ones."}, "notes": ["HSE06's band edges were sought on its k-mesh, at points where the ground state's bands lie at or near their edges, and where its own levels pointed to a narrower gap. So a place that symmetry doesn't fix is usually taken from those bands, and is only rough.", "Coordinates of k are in the reciprocal axes of the conventional cell."], "structure": {"cell": {"a": 5.104, "b": 4.115, "c": 6.782, "beta": 110.92}, "sites": [["K", "2e", 0.1683, 0.25, 0.2984], ["Ge", "2e", 0.4209, 0.25, 0.8744], ["H", "2e", 0.1157, 0.25, 0.8923]], "relaxed_in": "r²SCAN+rVV10", "starting_structure": "a guess, made by putting other elements into another crystal's structure, and relaxing or resizing it with learned potentials"}, "values": {"band_gap_eV": 1.07, "gap_type": "indirect, but nearly direct", "valence_top_at": "near k = (0.29, 0, 0.32)", "conduction_bottom_at": "near k = (0.16, 0, 0.38)", "least_direct_gap_eV": 1.08, "least_direct_gap_at": "near k = (0.2, 0, 0.36)", "band_gap_with_spin_orbit_eV": 1.06}, "ground_state": {"method": "r²SCAN+rVV10", "program": "dft", "energy_above_hull_meV_per_atom": 0, "band_gap_eV": 0.83, "magnetic_order": "none"}, "notes_on_the_results": {"notes": ["At their nearest, the two edges' k-points lie 0.16 Å⁻¹ apart.", "The gap with spin–orbit coupling is HSE06's, less the 0.01 eV that the coupling takes from the gap in r²SCAN on this structure."]}, "run_times": {"this_property": ["HSE06 single point with band energies (6 atoms, 120 k-points, bands at 6 k-points): 10 s on 16 vCPUs (AMD EPYC).", "r²SCAN single point, 2 runs (6 atoms): 5 s (72 k-points) and 12 s (288 k-points) on 4 vCPUs (AMD EPYC).", "r²SCAN single point with band energies (6 atoms, 160 k-points, bands at 273 k-points): 7 s on 16 vCPUs (AMD EPYC).", "r²SCAN single point with band energies, 3 runs (6 atoms, 160 k-points): from 5 s (bands at 35 k-points) to 8 s (bands at 32 k-points) on 4 vCPUs (AMD EPYC), summing to 19 s.", "r²SCAN+SOC single point with band energies (6 atoms, 120 k-points, with a search for the band edges over many further k-points): 7 s on 16 vCPUs (AMD EPYC).", "Together these used 8.8 vCPU-minutes.", "Of these, the runs added for a study of the band edges with spin–orbit coupling (methods run: r²SCAN, r²SCAN+SOC) used 6.1 vCPU-minutes.", "A calculation may also rest on runs that weren't added for it."]}}